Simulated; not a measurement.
{"formula": "Lu3Y13O24", "space_group": "P1", "property": "band gap", "method": {"name": "HSE06, without phonons or spin–orbit coupling, but for the values that name the coupling", "program": "dft"}, "notes": ["The change that spin–orbit coupling makes to the gap is from HSE06 made self-consistent with it."], "structure": {"cell": {"a": 9.138, "b": 9.146, "c": 9.151, "alpha": 109.48, "beta": 109.45, "gamma": 109.39}, "sites": [["Lu", "1a", 0, 0, 0], ["Lu", "1a", 0.2162, 0.7524, 0.9674], ["Lu", "1a", 0.4993, 0.0006, 0.4986], ["Y", "1a", 0.034, 0.7849, 0.2489], ["Y", "1a", 0.2487, 0.0323, 0.7827], ["Y", "1a", 0.2493, 0.5347, 0.2819], ["Y", "1a", 0.2829, 0.25, 0.5318], ["Y", "1a", 0.4667, 0.7191, 0.7503], ["Y", "1a", 0.4977, 0.5006, 1], ["Y", "1a", 0.5308, 0.2813, 0.2499], ["Y", "1a", 0.7158, 0.7511, 0.4684], ["Y", "1a", 0.7488, 0.9673, 0.2167], ["Y", "1a", 0.7504, 0.4681, 0.7186], ["Y", "1a", 0.782, 0.2488, 0.0321], ["Y", "1a", 0.9657, 0.217, 0.7507], ["Y", "1a", 0.9999, 0.5011, 0.5013], ["O", "1a", 0.0143, 0.4729, 0.7453], ["O", "1a", 0.0328, 0.0441, 0.2682], ["O", "1a", 0.043, 0.2684, 0.0329], ["O", "1a", 0.2273, 0.2705, 0.759], ["O", "1a", 0.2287, 0.4592, 0.4893], ["O", "1a", 0.2372, 0.7711, 0.7308], ["O", "1a", 0.2637, 0.9887, 0.5319], ["O", "1a", 0.2674, 0.0299, 0.0428], ["O", "1a", 0.2748, 0.7661, 0.2277], ["O", "1a", 0.457, 0.49, 0.2292], ["O", "1a", 0.4644, 0.7407, 0.0108], ["O", "1a", 0.4899, 0.2258, 0.4579], ["O", "1a", 0.5082, 0.7764, 0.5423], ["O", "1a", 0.5301, 0.2606, 0.9893], ["O", "1a", 0.5421, 0.5119, 0.7725], ["O", "1a", 0.724, 0.2352, 0.7681], ["O", "1a", 0.7319, 0.9669, 0.957], ["O", "1a", 0.7358, 0.0117, 0.4679], ["O", "1a", 0.7612, 0.23, 0.272], ["O", "1a", 0.7702, 0.5421, 0.5111], ["O", "1a", 0.7705, 0.7296, 0.2394], ["O", "1a", 0.9587, 0.733, 0.967], ["O", "1a", 0.966, 0.957, 0.732], ["O", "1a", 0.9886, 0.5326, 0.2598]], "relaxed_in": "r²SCAN", "starting_structure": "a guess, made by putting other elements into another crystal's structure, and relaxing or resizing it with learned potentials"}, "values": {"band_gap_eV": 5.54, "gap_type": "direct", "valence_top_at": "Γ", "conduction_bottom_at": "Γ", "least_direct_gap_eV": 5.54, "band_gap_with_spin_orbit_eV": 5.51, "least_direct_gap_with_spin_orbit_eV": 5.51}, "ground_state": {"method": "r²SCAN", "program": "dft", "energy_above_hull_meV_per_atom": 2, "band_gap_eV": 4.42, "magnetic_order": "none"}, "notes_on_the_results": {"on_the_method": {"known_error": "In our tests on crystals other than halides to which it gave 4 to 6 eV, HSE06 missed 14 measured band gaps by 0.4 eV on average, nearly always too narrow, and 28 edges of absorption by as much, either way."}}, "run_times": {"this_property": ["HSE06 single point (40 atoms, 2×2×2 k-mesh): 22 s on 32 vCPUs (AMD EPYC).", "r²SCAN+SOC single point with band energies (40 atoms, 18 k-points, with a search for the band edges over many further k-points): 90 s on 16 vCPUs (AMD EPYC).", "HSE06 single point with band energies (40 atoms, 8 k-points, bands at 4 k-points): 3.2 min on 16 vCPUs (AMD EPYC).", "HSE06+SOC single point with band energies (40 atoms, 8 k-points, bands at 1 k-point): 23 min on 8 vCPUs (AMD EPYC).", "Together these used 4.5 vCPU-hours."]}}